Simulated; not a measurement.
{"material": "P6₃/mmc Hf(0001) on R-3m CdCl₂(0001)", "family": "metals on semiconductors and insulators", "design": {"substrate": "CdCl2", "film": "Hf", "fit": 1}, "method": "One abrupt interface between two stoichiometric slabs in vacuum, at 0 K, with the film strained to the substrate. Indices are on the axes of each space group's standard setting. Each crystal was relaxed beforehand in r²SCAN+rVV10 in VASP. The learned potential PET-MAD ranked its faces and endings, and with D3 chose the arrangement, and but for magnetic metals and some other magnets set the film's thinning and inner displacements and each slab's far face, which DFT holds as they are. r²SCAN+rVV10 in our DFT code (PAW, 480 eV, dipole correction) relaxed up to 6 Å on each side of the interface, and the same atoms of each slab alone, for up to three pairs of endings. The values are those of the pair with the highest work of separation less the cost of its two cuts, which is the potential's less what the bare slabs gain in DFT. Band edges are those of the unstrained bulk crystals in HSE06, plus any spin–orbit shift from r²SCAN in VASP, lined up by the atoms' potentials in each slab's middle, and followed to the interface along any field there.", "check_against_measurements": {"summary": "The barriers were compared with published measurements on 249 pairs, whatever face was measured and with a pair's two barriers related by its measured gap, and were 0.45 eV off for electrons and 0.53 for holes (root mean square), with the largest misses on wide gaps. Their differences between two substrates under one metal beat predicting none, though for electrons only narrowly without the gaps of over 5 eV, but those between two metals on one substrate didn't: they were 0.44 eV off against 0.38, though 70% of those measured at 0.2 eV or more had the right sign. The works were compared with those of 62 pairs, mostly from liquid drops on ceramics or glass and then raised by 28% (the median by which the solid metals' calculated surface energies exceed their liquids' measured surface tensions), and were 0.76 J/m² too high on average, most of all on nitrides, SiC and diamond, and their differences were worse than predicting none (1.04 against 0.54 J/m²). The dipole is unchecked. Where two metals' barriers were calculated to differ by 0.65 eV or more, the measured difference was typically a third of that, so a ranking of metals is the calculation's, and may not hold in real contacts. The 25 electron barriers that were calculated at 0.6 eV or less, with 1.5 eV or more for holes, were 0.5 eV too low on average. About a fifth of the library was added after this comparison: most of its magnets, ordered alloys and semimetals, every crystal of over 24 atoms, and those with Pr, Nd or a noble gas. Eleven electron barriers with those metals, seven of them Cr's, were then 0.77 eV off, or 0.43 without Cr on BN, which was 2.2 eV too low. Three more were stopped unfinished.", "properties": {"electron barrier": {"bar": "missed, with an error in a change of substrate of 0.63 eV, against a bar of 0.40 and 1.31 for predicting no change", "least_change_taken_as_resolved": "0.65 eV"}, "hole barrier": {"bar": "missed, with an error in a change of substrate of 0.80 eV, against a bar of 0.40 and 1.71 for predicting no change", "least_change_taken_as_resolved": "0.8 eV"}}, "failed": {"a barrier's change between two metals on one substrate": "an error of 0.44 eV, against a bar of 0.40 and 0.38 for predicting no change", "work of separation": "an error in a change of 1.04 J/m², against a bar of 0.45 and 0.54 for predicting no change"}}, "known_limit": "Against measurements of liquid metals on crystals with a gap, this method's works of separation did worse than predicting no change. They are those of ideal, clean faces, and can be many times the measured ones, above all on diamond, SiC and nitrides. Our DFT code often warns that a k-mesh, which is shifted off Γ, lacks the crystal's symmetry. For 107 bulk crystals with that warning, the HSE06 gaps were within 0.1 eV of VASP's. Its effect on the slabs is untested.", "warnings": ["Nothing tests how far the two crystals would react in time, or whether this interface could be grown. Other faces, endings or oxygen contents can give very different values."], "caution": "Some of these results are doubtful; see the notes after them.", "substrate": {"formula": "CdCl2", "space_group": "R-3m", "lattice_lengths_A": [3.84, 3.84, 17.376], "face": "(0001)", "cells_in_the_ending": 1, "outer_planes_before_relaxing": "Cl, Cd at 1.4 Å, Cl at 2.9 Å", "on_the_relaxed_bare_face": "each element's outermost atom lies at a depth of 0.0 Å for Cl and 1.4 Å for Cd", "hse06_gap_eV": 4.86, "r2scan_rvv10_gap_without_spin_orbit_coupling_eV": 4.06, "spin_orbit_coupling_included": true, "bare_ionisation_energy_eV": 8.77, "bare_electron_affinity_eV": 3.91}, "film": {"formula": "Hf", "space_group": "P6_3/mmc", "lattice_lengths_A": [3.183, 3.183, 5.022], "face": "(0001)", "cells_in_the_ending": 1, "outer_planes_before_relaxing": "Hf, Hf at 2.5 Å", "note": "The lattice lengths are the unstrained crystal's, and the bare levels the strained film's.", "bare_work_function_eV": 4.61}, "fit": "13 cells of Hf(0001) on 9 of CdCl₂(0001), with [52-70] along [1-210], in 114.9 Å² and 173 atoms; the film is strained by +0.4% and +0.4% in the plane and −0.1% along its normal", "values": {"electron_barrier_eV": 0.35, "hole_barrier_eV": 4.51, "work_of_separation_J_per_m2": 1.67, "shortest_distance_across_A": 2.48, "interface_dipole_eV": 0.35}, "standard_errors": {}, "definitions": {"electron_barrier_eV": "The substrate's conduction edge less the Fermi level.", "hole_barrier_eV": "The Fermi level less the substrate's valence edge.", "work_of_separation_J_per_m2": "The energy to part the interface into two relaxed slabs, with the film still strained.", "shortest_distance_across_A": "The shortest distance between an atom of the substrate and one of the film.", "interface_dipole_eV": "How far joining raises the film's levels against the substrate's, from where a common vacuum level puts them."}, "search": ["the learned potential PET-MAD, with D3's dispersion, relaxed 32 placings, and has a work of separation of 1.80 J/m² for this one", "CdCl₂ ends, before relaxing and in one cell of its face, in Cl, Cd at 1.4 Å, Cl at 2.9 Å", "Hf ends, before relaxing and in one cell of its face, in Hf, Hf at 2.5 Å"], "other_endings": [], "bonding": "shortest distance across 2.48 Å (Hf–Cl, the film's atom first); contacts within 1.17 times their covalent radii and 0.7 Å of both atoms' shortest: Hf–Cl 20.0 per nm² at 2.48–2.84 Å, Hf–Cd 6.1 per nm² at 2.92–3.28 Å", "structure": {"cell_A": [[11.52, 0.0, 0.0], [-5.76, 9.977, 0.0], [0.0, 0.0, 48.0]], "symbols": "Cl Cd Cl Cl Cd Cl Cl Cd Cl Cl Cd Cl Cl Cd Cl Cl Cd Cl Cl Cd Cl Cl Cd Cl Cl Cd Cl Cl Cd Cl Cl Cd Cl Cl Cd Cl Cl Cd Cl Cl Cd Cl Cl Cd Cl Cl Cd Cl Cl Cd Cl Cl Cd Cl Cl Cd Cl Cl Cd Cl Cl Cd Cl Cl Cd Cl Cl Cd Cl Cl Cd Cl Cl Cd Cl Cl Cd Cl Cl Cd Cl Cl Cd Cl Cl Cd Cl Cl Cd Cl Cl Cd Cl Cl Cd Cl Cl Cd Cl Cl Cd Cl Cl Cd Cl Cl Cd Cl Hf Hf Hf Hf Hf Hf Hf Hf Hf Hf Hf Hf Hf Hf Hf Hf Hf Hf Hf Hf Hf Hf Hf Hf Hf Hf Hf Hf Hf Hf Hf Hf Hf Hf Hf Hf Hf Hf Hf Hf Hf Hf Hf Hf Hf Hf Hf Hf Hf Hf Hf Hf Hf Hf Hf Hf Hf Hf Hf Hf Hf Hf Hf Hf Hf", "substrate_atoms": 108, "positions_from_the_learned_potential_A": [[1.92, 1.11, 7.27], [1.92, 3.32, 8.72], [-0.0, 2.22, 10.15], [1.92, 3.33, 13.11], [-0.0, 2.22, 14.55], [1.92, 1.11, 15.99], [-0.0, 2.22, 18.91], [1.92, 1.11, 20.34], [1.92, 3.33, 21.78], [3.7, 1.47, 25.06], [0.79, 0.57, 28.18], [0.51, 3.92, 28.76], [-0.0, 4.43, 7.27], [-0.0, 6.65, 8.72], [-1.92, 5.54, 10.15], [-0.0, 6.65, 13.11], [-1.92, 5.54, 14.55], [-0.0, 4.43, 15.99], [-1.92, 5.54, 18.91], [-0.0, 4.43, 20.34], [-0.0, 6.65, 21.78], [0.26, 4.95, 24.84], [-1.74, 3.49, 25.55], [-2.18, 5.08, 27.81], [-1.92, 7.76, 7.27], [-1.92, 9.98, 8.72], [-3.84, 8.87, 10.15], [-1.92, 9.98, 13.11], [-3.84, 8.87, 14.55], [-1.92, 7.76, 15.99], [-3.84, 8.87, 18.91], [-1.92, 7.76, 20.34], [-1.92, 9.98, 21.78], [-0.75, 8.22, 26.02], [-2.91, 7.13, 25.99], [-2.48, 8.38, 28.96], [5.76, 1.11, 7.27], [5.76, 3.32, 8.72], [3.84, 2.22, 10.15], [5.76, 3.33, 13.11], [3.84, 2.22, 14.55], [5.76, 1.11, 15.99], [3.84, 2.22, 18.91], [5.76, 1.11, 20.34], [5.76, 3.33, 21.78], [8.02, 1.77, 24.77], [5.57, 3.04, 25.99], [3.97, 1.65, 28.92], [3.84, 4.43, 7.27], [3.84, 6.65, 8.72], [1.92, 5.54, 10.15], [3.84, 6.65, 13.11], [1.92, 5.54, 14.55], [3.84, 4.43, 15.99], [1.92, 5.54, 18.91], [3.84, 4.43, 20.34], [3.84, 6.65, 21.78], [3.92, 4.92, 24.89], [1.99, 3.15, 24.53], [3.41, 5.01, 28.82], [1.92, 7.76, 7.27], [1.92, 9.98, 8.72], [-0.0, 8.87, 10.15], [1.92, 9.98, 13.11], [-0.0, 8.87, 14.55], [1.92, 7.76, 15.99], [-0.0, 8.87, 18.91], [1.92, 7.76, 20.34], [1.92, 9.98, 21.78], [4.08, 8.55, 24.45], [0.78, 6.99, 27.92], [0.74, 9.62, 28.92], [9.6, 1.11, 7.27], [9.6, 3.32, 8.72], [7.68, 2.22, 10.15], [9.6, 3.33, 13.11], [7.68, 2.22, 14.55], [9.6, 1.11, 15.99], [7.68, 2.22, 18.91], [9.6, 1.11, 20.34], [9.6, 3.33, 21.78], [0.14, 1.71, 25.78], [2.5, 9.63, 26.08], [9.28, 1.53, 28.13], [7.68, 4.43, 7.27], [7.68, 6.65, 8.72], [5.76, 5.54, 10.15], [7.68, 6.65, 13.11], [5.76, 5.54, 14.55], [7.68, 4.43, 15.99], [5.76, 5.54, 18.91], [7.68, 4.43, 20.34], [7.68, 6.65, 21.78], [8.0, 5.13, 24.72], [6.84, 2.95, 28.29], [6.49, 5.97, 28.94], [5.76, 7.76, 7.27], [5.76, 9.98, 8.72], [3.84, 8.87, 10.15], [5.76, 9.98, 13.11], [3.84, 8.87, 14.55], [5.76, 7.76, 15.99], [3.84, 8.87, 18.91], [5.76, 7.76, 20.34], [5.76, 9.98, 21.78], [-4.86, 8.44, 26.58], [2.72, 6.89, 25.93], [4.09, 8.4, 28.89], [9.0, 1.84, 40.73], [-0.75, 1.33, 38.31], [9.0, 1.85, 35.75], [10.72, 1.31, 33.25], [8.96, 2.02, 30.62], [5.9, 1.08, 40.73], [7.67, 0.56, 38.31], [5.89, 1.08, 35.75], [7.67, 0.59, 33.15], [5.91, 1.24, 30.78], [2.35, 8.75, 40.73], [4.12, 8.24, 38.31], [2.35, 8.75, 35.75], [4.11, 8.21, 33.23], [2.33, 8.66, 30.8], [2.79, 0.31, 40.73], [-1.19, 9.77, 38.31], [2.79, 0.31, 35.75], [-1.2, 9.74, 33.06], [2.69, 0.3, 30.7], [-0.75, 7.98, 40.73], [1.02, 7.47, 38.31], [-0.75, 7.99, 35.75], [1.0, 7.45, 33.22], [-0.66, 7.85, 30.69], [1.46, 5.68, 40.73], [3.24, 5.17, 38.31], [1.46, 5.68, 35.75], [3.21, 5.19, 33.19], [1.48, 5.68, 30.63], [5.45, 9.52, 40.73], [-4.3, 9.01, 38.31], [5.45, 9.52, 35.75], [-4.27, 9.04, 33.24], [5.44, 9.47, 30.85], [-3.85, 7.21, 40.73], [-2.08, 6.7, 38.31], [-3.85, 7.22, 35.75], [-2.09, 6.66, 33.14], [-3.9, 7.26, 30.84], [-1.64, 4.91, 40.73], [0.13, 4.4, 38.31], [-1.64, 4.92, 35.75], [0.11, 4.42, 33.11], [-1.52, 4.87, 30.33], [0.58, 2.61, 40.73], [2.35, 2.1, 38.31], [0.58, 2.61, 35.75], [2.35, 2.09, 33.18], [0.48, 2.48, 30.8], [4.57, 6.45, 40.73], [6.34, 5.94, 38.31], [4.56, 6.45, 35.75], [6.3, 5.98, 33.26], [4.56, 6.46, 30.67], [6.78, 4.14, 40.73], [8.55, 3.63, 38.31], [6.78, 4.15, 35.75], [8.59, 3.64, 33.23], [6.8, 4.21, 30.94], [3.68, 3.38, 40.73], [5.45, 2.87, 38.31], [3.68, 3.38, 35.75], [5.44, 2.85, 33.29], [3.75, 3.41, 30.82]], "relaxed_positions_A": [[1.92, 1.11, 7.27], [1.92, 3.32, 8.72], [-0.0, 2.22, 10.15], [1.92, 3.33, 13.11], [0.0, 2.22, 14.55], [1.92, 1.11, 15.99], [0.0, 2.22, 18.91], [1.92, 1.11, 20.34], [1.92, 3.33, 21.78], [3.76, 1.47, 24.95], [0.74, 0.51, 28.25], [0.57, 3.89, 28.78], [-0.0, 4.43, 7.27], [-0.0, 6.65, 8.72], [-1.92, 5.54, 10.15], [0.0, 6.65, 13.11], [-1.92, 5.54, 14.55], [0.0, 4.43, 15.99], [-1.92, 5.54, 18.91], [0.0, 4.43, 20.34], [0.0, 6.65, 21.78], [0.24, 4.94, 24.77], [-1.77, 3.5, 25.62], [-2.13, 5.09, 27.79], [-1.92, 7.76, 7.27], [-1.92, 9.98, 8.72], [-3.84, 8.87, 10.15], [-1.92, 9.98, 13.11], [-3.84, 8.87, 14.55], [-1.92, 7.76, 15.99], [-3.84, 8.87, 18.91], [-1.92, 7.76, 20.34], [-1.92, 9.98, 21.78], [-0.75, 8.18, 25.95], [-2.94, 7.13, 26.11], [-2.48, 8.37, 28.95], [5.76, 1.11, 7.27], [5.76, 3.32, 8.72], [3.84, 2.22, 10.15], [5.76, 3.33, 13.11], [3.84, 2.22, 14.55], [5.76, 1.11, 15.99], [3.84, 2.22, 18.91], [5.76, 1.11, 20.34], [5.76, 3.33, 21.78], [8.06, 1.82, 24.68], [5.64, 3.01, 25.99], [3.9, 1.66, 28.89], [3.84, 4.43, 7.27], [3.84, 6.65, 8.72], [1.92, 5.54, 10.15], [3.84, 6.65, 13.11], [1.92, 5.54, 14.55], [3.84, 4.43, 15.99], [1.92, 5.54, 18.91], [3.84, 4.43, 20.34], [3.84, 6.65, 21.78], [3.91, 4.94, 24.98], [2.02, 3.19, 24.72], [3.42, 5.09, 28.83], [1.92, 7.76, 7.27], [1.92, 9.98, 8.72], [-0.0, 8.87, 10.15], [1.92, 9.98, 13.11], [0.0, 8.87, 14.55], [1.92, 7.76, 15.99], [0.0, 8.87, 18.91], [1.92, 7.76, 20.34], [1.92, 9.98, 21.78], [3.93, 8.59, 24.44], [0.68, 6.91, 27.98], [0.73, 9.61, 28.91], [9.6, 1.11, 7.27], [9.6, 3.32, 8.72], [7.68, 2.22, 10.15], [9.6, 3.33, 13.11], [7.68, 2.22, 14.55], [9.6, 1.11, 15.99], [7.68, 2.22, 18.91], [9.6, 1.11, 20.34], [9.6, 3.33, 21.78], [0.16, 1.75, 25.84], [2.45, 9.73, 26.17], [9.27, 1.47, 28.07], [7.68, 4.43, 7.27], [7.68, 6.65, 8.72], [5.76, 5.54, 10.15], [7.68, 6.65, 13.11], [5.76, 5.54, 14.55], [7.68, 4.43, 15.99], [5.76, 5.54, 18.91], [7.68, 4.43, 20.34], [7.68, 6.65, 21.78], [8.01, 5.18, 24.7], [6.84, 2.95, 28.37], [6.52, 5.94, 28.97], [5.76, 7.76, 7.27], [5.76, 9.98, 8.72], [3.84, 8.87, 10.15], [5.76, 9.98, 13.11], [3.84, 8.87, 14.55], [5.76, 7.76, 15.99], [3.84, 8.87, 18.91], [5.76, 7.76, 20.34], [5.76, 9.98, 21.78], [-4.9, 8.5, 26.5], [2.65, 6.94, 25.99], [4.1, 8.35, 28.92], [9.0, 1.83, 40.69], [-0.75, 1.32, 38.28], [9.0, 1.83, 35.72], [10.71, 1.31, 33.25], [8.97, 1.97, 30.66], [5.9, 1.06, 40.69], [7.67, 0.55, 38.28], [5.9, 1.07, 35.72], [7.68, 0.61, 33.14], [5.88, 1.22, 30.78], [2.35, 8.74, 40.69], [4.12, 8.23, 38.28], [2.35, 8.74, 35.72], [4.09, 8.2, 33.24], [2.34, 8.68, 30.79], [2.8, 0.3, 40.69], [-1.19, 9.76, 38.28], [2.79, 0.3, 35.72], [-1.2, 9.71, 33.08], [2.69, 0.28, 30.71], [-0.75, 7.97, 40.69], [1.02, 7.46, 38.28], [-0.75, 7.97, 35.72], [1.01, 7.45, 33.2], [-0.65, 7.88, 30.68], [1.47, 5.67, 40.69], [3.24, 5.16, 38.28], [1.46, 5.67, 35.72], [3.24, 5.17, 33.16], [1.47, 5.65, 30.67], [5.45, 9.5, 40.69], [-4.29, 8.99, 38.28], [5.45, 9.51, 35.72], [-4.26, 9.05, 33.25], [5.42, 9.47, 30.92], [-3.85, 7.2, 40.69], [-2.08, 6.69, 38.28], [-3.85, 7.21, 35.72], [-2.07, 6.63, 33.11], [-3.89, 7.26, 30.85], [-1.64, 4.9, 40.69], [0.14, 4.39, 38.28], [-1.64, 4.9, 35.72], [0.12, 4.42, 33.13], [-1.51, 4.84, 30.41], [0.58, 2.6, 40.69], [2.35, 2.09, 38.28], [0.58, 2.6, 35.72], [2.37, 2.1, 33.13], [0.44, 2.48, 30.82], [4.57, 6.44, 40.69], [6.34, 5.92, 38.28], [4.57, 6.44, 35.72], [6.31, 6.0, 33.27], [4.62, 6.46, 30.72], [6.78, 4.13, 40.69], [8.56, 3.62, 38.28], [6.78, 4.14, 35.72], [8.66, 3.64, 33.21], [6.82, 4.19, 31.01], [3.68, 3.37, 40.69], [5.45, 2.86, 38.28], [3.68, 3.37, 35.72], [5.43, 2.84, 33.29], [3.78, 3.42, 30.77]], "largest_force_eV_per_A": 0.051}, "notes_on_the_results": {"warnings": ["The joined cell has rearranged, moving an atom of Cd in CdCl₂ by 3.5 Å, and another search could end elsewhere.", "The crystals have begun to react or mix, and the values include that. These atoms have lost at least half of their shortest bonds to their own crystal, and are bonded to the other: 5 Cl of CdCl₂ (from Cd to Hf)."]}, "run_times": ["structure search with the learned potential PET-MAD and D3 (173 atoms): 324 s on 16 vCPUs (Intel Xeon).", "r²SCAN+rVV10 potentials and edges of a bulk crystal in our DFT code (3 atoms): 5 s on 16 vCPUs (AMD EPYC).", "HSE06 band edges of a bulk crystal in our DFT code (3 atoms): 5 s on 16 vCPUs (AMD EPYC).", "r²SCAN+rVV10 relaxation of a slab in our DFT code, 3 runs (65 to 173 atoms): 63 to 1,197 s each on 16 vCPUs (Intel Xeon).", "r²SCAN+rVV10 single point of a slab in our DFT code (173 atoms): 515 s on 60 vCPUs (Intel Xeon).", "r²SCAN+rVV10 single point of a slab in our DFT code, 2 runs (65 to 108 atoms): 123 to 335 s each on 16 vCPUs (Intel Xeon)."]}